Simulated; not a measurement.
{"formula": "Sc2MgAg3", "space_group": "P-3m1", "property": "plasma frequency and Fermi velocity", "method": {"name": "r²SCAN", "program": "The DFT code and BoltzTraP2 26.3.1", "known_error": "In our tests on 28 metals, its plasma frequencies missed the measured ones by 13% in the median and were mostly too high, most of all in the magnets Fe and FeSn, at 1.7 and 2.6 times the measured."}, "notes": ["BoltzTraP2 interpolated the bands from 1791 irreducible k-points. The sums over the Fermi surface are at 300 K, without spin–orbit coupling. The plasma frequency is Drude's, unscreened. All electrons are taken to have one mean free path λ, which isn't calculated. Correlations that make electrons heavier are left out."], "structure": {"cell": {"a": 4.774, "c": 11.717}, "sites": [["Sc", "1a", 0, 0, 0], ["Sc", "1b", 0, 0, 0.5], ["Sc", "2d", "1/3", "2/3", 0.1718], ["Mg", "2d", "1/3", "2/3", 0.6667], ["Ag", "2c", 0, 0, 0.2508], ["Ag", "2d", "1/3", "2/3", 0.4193], ["Ag", "2d", "1/3", "2/3", 0.9196]], "relaxed_in": "r²SCAN", "starting_structure": "a guess, made by putting other elements into a known structure and scaling its cell"}, "values": {"plasma_frequency_eV": 3.73, "rms_fermi_velocity_1e5_m_per_s": 4.05, "resistivity_times_mean_free_path_1e-16_ohm_m2": 15.5, "lowest_plasma_frequency_eV": 3.7, "highest_plasma_frequency_eV": 3.79, "resistivity_times_mean_free_path_along_best_axis_1e-16_ohm_m2": 15.4, "resistivity_times_mean_free_path_along_worst_axis_1e-16_ohm_m2": 15.6}, "ground_state": {"method": "r²SCAN", "program": "dft", "energy_above_hull_meV_per_atom": 4, "magnetic_order": "none"}, "notes_on_the_results": {"notes": ["The plasma frequency is 3.70 eV in the ab plane and 3.79 along c, with a root mean square of 3.73. On their own k-mesh, these sums have 0.63 states per eV and atom at the Fermi level.", "The resistivity times λ is 15.6 × 10⁻¹⁶ Ω m² in the ab plane and 15.4 along c, with a harmonic mean of 15.5."]}, "run_times": {"this_property": ["r²SCAN single point with band energies, 10 runs (12 atoms, 243 k-points): from 9 s (bands at 50 k-points) to 45 s (bands at 896 k-points) on 16 vCPUs, summing to 3.9 min.", "BoltzTraP2, band interpolation and Boltzmann transport, 5 runs (12 atoms, 8 bands): from 5 s (50 irreducible k-points) to 25 s (1,791 irreducible k-points) on 4 vCPUs (AMD EPYC), summing to 52 s.", "Together these used 65 vCPU-minutes."]}}